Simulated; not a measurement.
{"material": "Pnma LaRhO₃(110) on P6₃/mmc MoS₂(0001)", "family": "junctions of semiconductors and insulators", "design": {"substrate": "MoS2", "film": "LaRhO3", "fit": 1}, "method": "One abrupt interface between two stoichiometric slabs in vacuum, at 0 K, with the film strained to the substrate. Indices are on the axes of each space group's standard setting. Each crystal was relaxed beforehand in r²SCAN+rVV10 in VASP. The learned potential PET-MAD ranked its faces and endings, and with D3 chose the arrangement, and but for magnetic metals and some other magnets set the film's thinning and inner displacements and each slab's far face, which DFT holds as they are. r²SCAN+rVV10 in our DFT code (PAW, 480 eV, dipole correction) relaxed up to 6 Å on each side of the interface, and the same atoms of each slab alone, for up to three pairs of endings. The values are those of the pair with the highest work of separation less the cost of its two cuts, which is the potential's less what the bare slabs gain in DFT. Band edges are those of the unstrained bulk crystals in HSE06, plus any spin–orbit shift from r²SCAN in VASP, lined up by the atoms' potentials in each slab's middle, and followed to the interface along any field there.", "check_against_measurements": {"summary": "The valence offsets were compared with published measurements on 103 pairs, whatever face was measured, and the conduction offsets on 40, many of them derived from measured gaps. They were 0.91 and 0.93 eV off (root mean square). Half of the valence offsets were within 0.38 eV, but 19 missed by over 1 eV, and the worst by 3.9 eV. Sorted afterwards, those with a face that is said to be made neutral by a partly filled plane, or with a warning of a field, did no better than predicting no change, and those with a gap of over 6 eV were about 1.2 eV off. The work and the dipole are unchecked. About a fifth of the library was added after this comparison: most of its magnets, ordered alloys and semimetals, every crystal of over 24 atoms, and those with Pr, Nd or a noble gas.", "properties": {"valence offset": {"bar": "missed, with a mean error in a change of 0.92 eV, against a bar of 0.35 and 1.76 for predicting no change", "least_change_taken_as_resolved": "0.95 eV"}, "conduction offset": {"bar": "missed, with a mean error in a change of 0.70 eV, against a bar of 0.35 and 1.42 for predicting no change", "least_change_taken_as_resolved": "0.95 eV"}}}, "warnings": ["Nothing tests how far the two crystals would react in time, or whether this interface could be grown. Other faces, endings or oxygen contents can give very different values."], "caution": "Some of these results are doubtful; see the notes after them.", "substrate": {"formula": "MoS2", "space_group": "P6_3/mmc", "lattice_lengths_A": [3.175, 3.175, 12.402], "face": "(0001)", "cells_in_the_ending": 1, "outer_planes_before_relaxing": "S, Mo at 1.6 Å", "on_the_relaxed_bare_face": "each element's outermost atom lies at a depth of 0.0 Å for S and 1.6 Å for Mo", "hse06_gap_eV": 1.45, "r2scan_rvv10_gap_without_spin_orbit_coupling_eV": 1.01, "spin_orbit_coupling_included": true, "bare_ionisation_energy_eV": 5.73, "bare_electron_affinity_eV": 4.29}, "film": {"formula": "LaRhO3", "space_group": "Pnma", "lattice_lengths_A": [5.721, 7.881, 5.514], "face": "(110)", "cells_in_the_ending": 1, "outer_planes_before_relaxing": "Rh, LaO at 0.8 Å, O₄ at 1.2 Å, LaO at 1.5 Å (the cut goes through a plane of Rh₂, and leaves it partly filled, with Rh)", "on_the_relaxed_bare_face": "each element's outermost atom lies at a depth of 0.0 Å for Rh, 0.3 Å for O and 0.4 Å for La", "note": "The lattice lengths are the unstrained crystal's, and the bare levels the strained film's.", "hse06_gap_eV": 2.15, "r2scan_rvv10_gap_without_spin_orbit_coupling_eV": 0.87, "spin_orbit_coupling_included": true, "bare_ionisation_energy_eV": 4.69, "bare_electron_affinity_eV": 2.54}, "fit": "1 cell of LaRhO₃(110) on 6 of MoS₂(0001), with [001] along [1-100], in 52.4 Å² and 172 atoms; the film is strained by −0.3% and −2.2% in the plane and +1.4% along its normal", "values": {"valence_offset_eV": 0.02, "conduction_offset_eV": 0.72, "work_of_separation_J_per_m2": 0.9, "shortest_distance_across_A": 2.32, "interface_dipole_eV": -1.03, "alignment": "between types I and II, as the two valence edges are nearly level"}, "standard_errors": {}, "definitions": {"valence_offset_eV": "The film's valence edge less the substrate's.", "conduction_offset_eV": "The film's conduction edge less the substrate's.", "work_of_separation_J_per_m2": "The energy to part the interface into two relaxed slabs, with the film still strained.", "shortest_distance_across_A": "The shortest distance between an atom of the substrate and one of the film.", "interface_dipole_eV": "How far joining raises the film's levels against the substrate's, from where a common vacuum level puts them."}, "search": ["the learned potential PET-MAD, with D3's dispersion, relaxed 32 placings, and has a work of separation of 1.18 J/m² for this one", "MoS₂ ends, before relaxing and in one cell of its face, in S, Mo at 1.6 Å", "LaRhO₃ ends, before relaxing and in one cell of its face, in Rh, LaO at 0.8 Å, O₄ at 1.2 Å, LaO at 1.5 Å (the cut goes through a plane of Rh₂, and leaves it partly filled, with Rh)"], "other_endings": [], "bonding": "shortest distance across 2.32 Å (Rh–S, the film's atom first); contacts within 1.17 times their covalent radii and 0.7 Å of both atoms' shortest: Rh–S 5.7 per nm² at 2.32–2.40 Å, Rh–Mo 1.9 per nm² at 2.99 Å, La–S 7.6 per nm² at 3.08–3.44 Å", "structure": {"cell_A": [[0.0, 5.499, 0.0], [-9.524, 0.0, 0.0], [0.0, 0.0, 60.48]], "symbols": "S Mo S S Mo S S Mo S S Mo S S Mo S S Mo S S Mo S S Mo S S Mo S S Mo S S Mo S S Mo S S Mo S S Mo S S Mo S S Mo S S Mo S S Mo S S Mo S S Mo S S Mo S S Mo S S Mo S S Mo S Rh O La O O O O La O Rh Rh O La O O O O La O Rh Rh O La O O O O La O Rh Rh O La O O O O La O Rh Rh O La O O O O La O Rh Rh O La O O O O La O Rh Rh O La O O O O La O Rh Rh O La O O O O La O Rh Rh O La O O O O La O Rh Rh O La O O O O La O Rh", "substrate_atoms": 72, "positions_from_the_learned_potential_A": [[-4.76, 0.92, 7.27], [-6.35, 1.83, 8.83], [-4.76, 0.92, 10.38], [-6.35, 1.83, 13.43], [-4.76, 0.92, 14.99], [-6.35, 1.83, 16.55], [-4.76, 0.92, 19.64], [-6.35, 1.83, 21.19], [-4.76, 0.92, 22.75], [-6.41, 1.89, 25.75], [-4.84, 0.95, 27.31], [-6.45, 1.89, 28.89], [-6.35, 3.67, 7.27], [-7.94, 4.58, 8.83], [-6.35, 3.67, 10.38], [-7.94, 4.58, 13.43], [-6.35, 3.67, 14.99], [-7.94, 4.58, 16.55], [-6.35, 3.67, 19.64], [-7.94, 4.58, 21.19], [-6.35, 3.67, 22.75], [-8.01, 4.62, 25.72], [-6.43, 3.73, 27.3], [-8.07, 4.64, 28.81], [-1.59, 0.92, 7.27], [-3.18, 1.83, 8.83], [-1.59, 0.92, 10.38], [-3.17, 1.83, 13.43], [-1.59, 0.92, 14.99], [-3.17, 1.83, 16.55], [-1.59, 0.92, 19.64], [-3.17, 1.83, 21.19], [-1.59, 0.92, 22.75], [-3.28, 1.88, 25.75], [-1.69, 0.93, 27.27], [-3.22, 1.87, 28.91], [-3.18, 3.67, 7.27], [-4.76, 4.58, 8.83], [-3.18, 3.67, 10.38], [-4.76, 4.58, 13.43], [-3.17, 3.67, 14.99], [-4.76, 4.58, 16.55], [-3.17, 3.67, 19.64], [-4.76, 4.58, 21.19], [-3.17, 3.67, 22.75], [-4.84, 4.63, 25.75], [-3.28, 3.72, 27.32], [-4.85, 4.61, 28.94], [-7.94, 0.92, 7.27], [-0.0, 1.83, 8.83], [-7.94, 0.92, 10.38], [-0.0, 1.83, 13.43], [-7.94, 0.92, 14.99], [-0.0, 1.83, 16.55], [-7.94, 0.92, 19.64], [-0.0, 1.83, 21.19], [-7.94, 0.92, 22.75], [-0.09, 1.86, 25.7], [-8.02, 0.96, 27.27], [-0.1, 1.87, 28.8], [-0.0, 3.67, 7.27], [-1.59, 4.58, 8.83], [-0.0, 3.67, 10.38], [-1.59, 4.58, 13.43], [-0.0, 3.67, 14.99], [-1.59, 4.58, 16.55], [-0.0, 3.67, 19.64], [-1.59, 4.58, 21.19], [-0.0, 3.67, 22.75], [-1.71, 4.6, 25.72], [-0.11, 3.7, 27.26], [-1.67, 4.63, 28.85], [-2.95, 3.96, 53.21], [-4.13, 5.33, 53.21], [-6.45, 3.73, 52.81], [-1.08, 4.08, 53.05], [-8.23, 5.1, 52.58], [-8.61, 2.29, 52.58], [-6.01, 1.56, 52.53], [-0.98, 1.02, 52.4], [-3.11, 2.31, 52.26], [-4.41, 0.94, 51.57], [-9.29, 3.81, 51.55], [-5.44, 4.77, 50.89], [-7.39, 0.98, 50.67], [-2.66, 0.34, 50.6], [-0.03, 5.46, 50.34], [-0.93, 2.63, 50.3], [-7.66, 3.32, 50.36], [-3.05, 3.6, 50.08], [-5.04, 2.06, 49.9], [-6.06, 3.75, 49.19], [-1.32, 0.97, 49.19], [-7.02, 5.44, 48.49], [-9.06, 3.82, 48.31], [-4.42, 4.28, 48.13], [-1.66, 4.82, 48.02], [-2.59, 2.08, 48.03], [-9.35, 1.53, 47.91], [-4.71, 1.08, 47.73], [-6.75, 2.68, 47.55], [-7.7, 0.98, 46.85], [-2.94, 3.74, 46.85], [-8.67, 4.79, 46.14], [-1.18, 0.9, 45.96], [-6.06, 0.45, 45.79], [-3.29, 5.39, 45.66], [-4.22, 2.65, 45.67], [-1.46, 3.19, 45.57], [-6.34, 3.65, 45.38], [-8.39, 2.05, 45.21], [-9.35, 3.74, 44.5], [-4.58, 0.99, 44.5], [-0.78, 5.43, 43.79], [-2.82, 3.82, 43.62], [-7.71, 4.28, 43.43], [-4.95, 4.82, 43.33], [-5.88, 2.08, 43.33], [-3.11, 1.53, 43.21], [-8.0, 1.08, 43.04], [-0.51, 2.68, 42.86], [-1.47, 0.98, 42.15], [-6.23, 3.74, 42.15], [-2.43, 4.79, 41.45], [-4.46, 0.9, 41.27], [-9.35, 0.45, 41.09], [-6.58, 5.39, 40.97], [-7.51, 2.65, 40.98], [-4.75, 3.19, 40.87], [-0.11, 3.65, 40.69], [-2.15, 2.05, 40.51], [-3.11, 3.74, 39.81], [-7.87, 0.99, 39.8], [-4.06, 5.43, 39.1], [-6.11, 3.82, 38.92], [-1.47, 4.28, 38.74], [-8.23, 4.82, 38.63], [-9.16, 2.08, 38.64], [-6.39, 1.53, 38.52], [-1.76, 1.08, 38.34], [-3.79, 2.68, 38.16], [-4.75, 0.98, 37.46], [-9.51, 3.74, 37.46], [-5.71, 4.79, 36.75], [-7.75, 0.9, 36.57], [-3.11, 0.45, 36.4], [-0.34, 5.39, 36.27], [-1.27, 2.65, 36.28], [-8.09, 3.19, 36.13], [-3.38, 3.65, 35.96], [-5.42, 2.02, 35.85], [-6.39, 3.72, 35.16], [-1.61, 0.98, 35.12], [-7.32, 5.35, 34.49], [-9.45, 3.75, 34.04], [-4.77, 4.24, 34.09], [-2.01, 4.85, 33.96], [-2.86, 2.13, 33.96], [-0.1, 1.43, 33.85], [-4.94, 1.05, 33.67], [-7.02, 2.68, 33.57], [-7.92, 0.94, 32.85], [-3.26, 3.74, 32.69], [-8.85, 4.93, 32.06], [-1.32, 0.96, 31.78], [-6.28, 0.37, 31.76], [-3.53, 0.04, 31.74], [-4.64, 2.63, 31.7], [-1.68, 3.28, 31.73], [-6.85, 3.6, 31.44], [-8.63, 2.1, 31.47], [-4.8, 0.99, 30.42]], "relaxed_positions_A": [[-4.76, 0.92, 7.27], [-6.35, 1.83, 8.83], [-4.76, 0.92, 10.38], [-6.35, 1.83, 13.43], [-4.76, 0.92, 14.99], [-6.35, 1.83, 16.55], [-4.76, 0.92, 19.64], [-6.35, 1.83, 21.19], [-4.76, 0.92, 22.75], [-6.39, 1.87, 25.84], [-4.83, 0.96, 27.42], [-6.48, 1.89, 28.97], [-6.35, 3.67, 7.27], [-7.94, 4.58, 8.83], [-6.35, 3.67, 10.38], [-7.94, 4.58, 13.43], [-6.35, 3.67, 14.99], [-7.94, 4.58, 16.55], [-6.35, 3.67, 19.64], [-7.94, 4.58, 21.19], [-6.35, 3.67, 22.75], [-8.01, 4.62, 25.79], [-6.43, 3.72, 27.37], [-8.06, 4.64, 28.88], [-1.59, 0.92, 7.27], [-3.18, 1.83, 8.83], [-1.59, 0.92, 10.38], [-3.17, 1.83, 13.43], [-1.59, 0.92, 14.99], [-3.17, 1.83, 16.55], [-1.59, 0.92, 19.64], [-3.17, 1.83, 21.19], [-1.59, 0.92, 22.75], [-3.28, 1.88, 25.85], [-1.66, 0.94, 27.34], [-3.17, 1.88, 29.0], [-3.18, 3.67, 7.27], [-4.76, 4.58, 8.83], [-3.18, 3.67, 10.38], [-4.76, 4.58, 13.43], [-3.17, 3.67, 14.99], [-4.76, 4.58, 16.55], [-3.17, 3.67, 19.64], [-4.76, 4.58, 21.19], [-3.17, 3.67, 22.75], [-4.83, 4.65, 25.86], [-3.25, 3.71, 27.4], [-4.85, 4.57, 29.01], [-7.94, 0.92, 7.27], [-0.0, 1.83, 8.83], [-7.94, 0.92, 10.38], [0.0, 1.83, 13.43], [-7.94, 0.92, 14.99], [0.0, 1.83, 16.55], [-7.94, 0.92, 19.64], [0.0, 1.83, 21.19], [-7.94, 0.92, 22.75], [-0.08, 1.86, 25.77], [-8.03, 0.96, 27.34], [-0.09, 1.87, 28.88], [-0.0, 3.67, 7.27], [-1.59, 4.58, 8.83], [-0.0, 3.67, 10.38], [-1.59, 4.58, 13.43], [0.0, 3.67, 14.99], [-1.59, 4.58, 16.55], [0.0, 3.67, 19.64], [-1.59, 4.58, 21.19], [0.0, 3.67, 22.75], [-1.69, 4.61, 25.79], [-0.1, 3.7, 27.34], [-1.64, 4.63, 28.92], [-2.91, 3.94, 53.24], [-4.09, 5.31, 53.24], [-6.4, 3.72, 52.84], [-1.04, 4.06, 53.08], [-8.19, 5.08, 52.61], [-8.57, 2.27, 52.61], [-5.97, 1.54, 52.56], [-0.94, 1.0, 52.43], [-3.06, 2.29, 52.29], [-4.36, 0.92, 51.6], [-9.24, 3.79, 51.57], [-5.4, 4.75, 50.92], [-7.34, 0.96, 50.7], [-2.61, 0.33, 50.62], [0.01, 5.44, 50.36], [-0.89, 2.61, 50.33], [-7.62, 3.3, 50.39], [-3.01, 3.58, 50.11], [-5.0, 2.04, 49.93], [-6.01, 3.74, 49.22], [-1.27, 0.95, 49.22], [-6.98, 5.42, 48.52], [-9.02, 3.8, 48.34], [-4.38, 4.27, 48.16], [-1.62, 4.81, 48.05], [-2.55, 2.06, 48.06], [-9.3, 1.51, 47.94], [-4.67, 1.06, 47.76], [-6.7, 2.66, 47.58], [-7.66, 0.97, 46.88], [-2.9, 3.72, 46.88], [-8.62, 4.77, 46.17], [-1.13, 0.88, 45.99], [-6.02, 0.43, 45.82], [-3.25, 5.37, 45.69], [-4.18, 2.63, 45.7], [-1.42, 3.17, 45.6], [-6.3, 3.64, 45.41], [-8.35, 2.03, 45.24], [-9.3, 3.72, 44.53], [-4.54, 0.97, 44.53], [-0.73, 5.41, 43.82], [-2.78, 3.8, 43.65], [-7.67, 4.27, 43.46], [-4.9, 4.81, 43.36], [-5.83, 2.06, 43.36], [-3.07, 1.51, 43.24], [-7.96, 1.06, 43.07], [-0.47, 2.66, 42.89], [-1.42, 0.97, 42.18], [-6.19, 3.72, 42.18], [-2.38, 4.77, 41.48], [-4.42, 0.88, 41.3], [-9.31, 0.43, 41.12], [-6.54, 5.37, 41.0], [-7.47, 2.63, 41.01], [-4.7, 3.17, 40.9], [-0.06, 3.64, 40.72], [-2.11, 2.03, 40.54], [-3.07, 3.72, 39.83], [-7.83, 0.97, 39.83], [-4.02, 5.41, 39.13], [-6.07, 3.8, 38.95], [-1.43, 4.27, 38.77], [-8.19, 4.81, 38.66], [-9.12, 2.06, 38.67], [-6.35, 1.51, 38.55], [-1.72, 1.06, 38.37], [-3.75, 2.66, 38.19], [-4.71, 0.97, 37.49], [-9.47, 3.72, 37.49], [-5.67, 4.77, 36.78], [-7.71, 0.88, 36.6], [-3.07, 0.43, 36.42], [-0.3, 5.37, 36.3], [-1.23, 2.63, 36.31], [-8.03, 3.18, 36.17], [-3.34, 3.64, 36.02], [-5.38, 2.02, 35.88], [-6.34, 3.71, 35.19], [-1.58, 0.96, 35.14], [-7.28, 5.35, 34.5], [-9.41, 3.77, 34.14], [-4.71, 4.22, 34.11], [-1.99, 4.83, 33.95], [-2.81, 2.12, 33.95], [-0.07, 1.41, 33.88], [-4.9, 1.03, 33.73], [-7.01, 2.66, 33.6], [-7.89, 0.93, 32.86], [-3.24, 3.72, 32.69], [-8.85, 4.89, 32.1], [-1.29, 0.93, 31.83], [-6.26, 0.37, 31.81], [-3.53, 0.0, 31.74], [-4.61, 2.62, 31.76], [-1.72, 3.28, 31.66], [-6.84, 3.61, 31.51], [-8.61, 2.07, 31.47], [-4.78, 0.98, 30.4]], "largest_force_eV_per_A": 0.036}, "notes_on_the_results": {"warnings": ["LaRhO₃'s bare levels, and so the dipole, are those of its partly filled plane, and may be far from a real surface's. So may the line-up, where the crystals hardly bond.", "The joined cell has next to no gap in r²SCAN, so the offsets depend on how the states there are filled."]}, "run_times": ["structure search with the learned potential PET-MAD and D3 (172 atoms): 402 s on 16 vCPUs (AMD EPYC).", "r²SCAN+rVV10 potentials and edges of a bulk crystal in our DFT code, 2 runs (6 to 20 atoms): 5 to 6 s each on 16 vCPUs (AMD EPYC, Intel Xeon).", "HSE06 band edges of a bulk crystal in our DFT code (6 atoms): 6 s on 16 vCPUs (AMD EPYC).", "HSE06 band edges of a bulk crystal in our DFT code (20 atoms): 7 s on 60 vCPUs (AMD EPYC).", "r²SCAN+rVV10 relaxation of a slab in our DFT code, 3 runs (72 to 172 atoms): 43 to 1,046 s each on 16 vCPUs (AMD EPYC, Intel Xeon).", "r²SCAN+rVV10 single point of a slab in our DFT code, 3 runs (72 to 172 atoms): 18 to 261 s each on 16 vCPUs (AMD EPYC)."]}